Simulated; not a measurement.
{"property": "local vibrational modes of a defect", "host": "silicon", "formula": "Si", "defect": "Ge on a site of Si paired with an interstitial N", "symbol": "Ge_Si–N_i", "charge": "0", "space_group_of_the_host": "Fd-3m", "series": ["Local modes of an interstitial N paired with another defect, in silicon", "Local modes of Ge_Si–N_i in silicon, by charge", "Local modes of Ge_Si–N_i(0) across hosts"], "method": "Every value is calculated by DFT, and not measured, in the plane-wave PAW program VASP 6.6.1, and is in the meta-GGA r²SCAN unless it's under another method's name. The cell has 216 sites, on the lattice of r²SCAN in our DFT code, with one mean-value k-point, a cutoff of 500 eV and the PAW files Ge_d, N_GW_new and Si. Each run began with a rough one in PBEsol. The form and spin that it starts from were the lowest at this charge in HSE06, in a search of many sites, shapes and spins in our DFT code, on an earlier build, in which this charge is stable for some Fermi levels. That leaves out states whose carrier spreads into the host's bands. Such a search misses a lower form in about 4% of cases. r²SCAN relaxed that start, and moved the light atom (N#1) by ±0.02 Å along three axes. The other force constants began as the perfect supercell's in r²SCAN, with guessed springs for new bonds. Those that a local mode needs were then calculated, by further moves along it, until at least 95% of it lay along calculated moves. That analysis is by our own code. To compare methods, r²SCAN, the screened hybrid HSE06 and the GGAs PBEsol and RPBE were each set to relax the defect in a cell of 64 sites with one k-point, and to move it there along the highest of those modes, up to three (only the highest of a degenerate set), allowing for a small change in their shape. All keep that one lattice. Each method's own would change its values. There is no dispersion term, spin–orbit coupling, temperature or zero-point expansion of the lattice.", "lab_check": "For modes of heavier atoms, r²SCAN passed a check against 45 measured lines in semiconductors, with none in an oxide. It found no mode for one. Its harmonic values of the rest were 2.0% off on average and 9% at worst, and its changes between defects in one host were 8% off, with the right sign in 269 of the 270 that were over 3%. HSE06 was about 2% off, and PBEsol and RPBE 3 to 4% too low. Over both H and heavier atoms, 45 isotope shifts were 4.6% off. Most of the measured lines were read in abstracts, reviews and tables, and no mode in a gap of the host's bands was among them.", "known_error": "In four defects in silicon, a 2×2×2 k-mesh changed the local modes in this cell by at most 1.3%. But it changed the two of H beside Pt by 6% and 25%, and H beside Ag didn't converge on it, so a defect with a deep level and a soft bond can be much further off. Harder PAW files at 950 eV changed 115 defects' modes by 0.5% on average and 7% at most. Moving every atom changed three defects' by at most 0.2%. A mode near a band's edge can count as local in one cell and not in another, and one can be missed if it's weakly localised, above all in a gap, or if it lies mostly on a displaced neighbour. Under 1,000 cm⁻¹ HSE06's values, which come from its forces, are now and then rough. ", "definitions": "A local mode here lies outside the perfect crystal's phonon bands (over 1% above their top, or in a gap and 2.5% clear of them), and has at least 30% of its kinetic energy on the light atoms and their neighbours. The defect's other atoms may have modes of their own, which are given apart, and only where they were calculated and lie over 2% above the bands. The point group is that of the atoms within about 3 Å of the defect, to 0.05 Å. Modes that it makes degenerate are given as one, at their mean, since the cell's shape and its k-points can split them, and can lower the point group too. Wavenumbers are harmonic unless they're called anharmonic, and are for each element's commonest isotope. Whether a mode shows in infrared absorption or Raman scattering isn't calculated. A light atom's force constants and own wavenumbers are with every other atom held, along its three principal axes, and aren't lines of a spectrum. Its quartiles are those of the wavenumbers among which its kinetic energy along that axis is shared once all atoms move. Inside the host's bands these are rough, since they rest mostly on the perfect crystal's force constants, and are no sharp lines. A small v is a vacancy.", "notes": ["The partly guessed force constants suggest a further mode above the host's bands, on the defect's other atoms. It wasn't calculated, and may be false.", "HSE06 has no value for a mode that may mix strongly with others in that method, or that it found unstable.", "PBEsol has no value for a mode that may mix strongly with others in that method, or that it found unstable.", "RPBE has no value for a mode that may mix strongly with others in that method, or that it found unstable."], "structure_in_r²SCAN": {"shape": "One N lies between the sites, with 3 Si at 1.73 to 1.78 Å. One Ge lies on a 4-fold site of Si, with 4 Si at 2.41 to 2.49 Å. Those two atoms are 3.74 Å apart.", "point_group": "Cs", "atoms_Å": {"N#1": "0.000 0.000 0.000", "Si#2": "0.232 -0.220 1.696", "Si#3": "-1.178 1.182 -0.552", "Si#4": "1.193 -1.189 -0.561", "Ge#5": "-2.546 2.549 1.018"}, "largest_force_left_eV/Å": 0.008}, "electrons_in_r²SCAN": {"net_spin_μB": 1, "moments_in_the_atoms'_spheres_μB": {"Si#2": 0.18}, "least_gap_within_one_spin_at_the_k_point_eV": 0.73, "energies_of_other_net_spins_above_it_unrelaxed_with_64_sites_and_one_k_point_eV": {"3 μB": 1.29}}, "top_of_the_host's_phonon_bands_in_r²SCAN": "519 cm⁻¹, from the force constants of a perfect cell of 216 sites.", "local_modes": [{"r²SCAN_wavenumber_cm⁻¹": 889, "degeneracy": 1, "lies": "71% above the host's phonon bands", "shares_of_its_kinetic_energy": {"N#1": 0.77, "Si#2": 0.13, "Si#3": 0.06, "Si#4": 0.04}, "moves_for_a_longest_of_1": {"N#1": "0.56 -0.56 0.61", "Si#2": "-0.03 0.03 -0.29", "Si#3": "-0.13 0.13 -0.07", "Si#4": "-0.10 0.10 0.05"}, "changes_of_bonds_with_those_moves": {"N#1–Si#2": -1.04, "N#1–Si#3": 1.15, "N#1–Si#4": -0.71}, "direction_of_N#1's_move": "2° from a ⟨111⟩ direction", "isotopes_in_r²SCAN": [{"change": "¹⁵N in place of ¹⁴N at N#1", "wavenumber_cm⁻¹": 866, "shift_cm⁻¹": -22.9}, {"change": "³⁰Si in place of ²⁸Si at Si#2", "wavenumber_cm⁻¹": 885, "shift_cm⁻¹": -3.7}], "by_method_with_64_sites_and_one_k_point_cm⁻¹": {"r²SCAN": 901, "HSE06": 907, "PBEsol": 884, "RPBE": 876}, "methods'_range_as_%_of_their_mean": 3.6}, {"r²SCAN_wavenumber_cm⁻¹": 778, "degeneracy": 1, "lies": "50% above the host's phonon bands", "shares_of_its_kinetic_energy": {"N#1": 0.73, "Si#2": 0.15, "Si#4": 0.08, "Si#3": 0.04}, "moves_for_a_longest_of_1": {"N#1": "-0.46 0.46 0.76", "Si#2": "-0.03 0.03 -0.31", "Si#3": "0.12 -0.11 0.04", "Si#4": "0.14 -0.14 -0.11"}, "changes_of_bonds_with_those_moves": {"N#1–Si#2": -0.94, "N#1–Si#3": -0.54, "N#1–Si#4": 1.08}, "direction_of_N#1's_move": "14° from a ⟨111⟩ direction", "isotopes_in_r²SCAN": [{"change": "¹⁵N in place of ¹⁴N at N#1", "wavenumber_cm⁻¹": 759, "shift_cm⁻¹": -19.1}], "by_method_with_64_sites_and_one_k_point_cm⁻¹": {"r²SCAN": 763, "HSE06": 781, "PBEsol": 747, "RPBE": 741}, "methods'_range_as_%_of_their_mean": 5.2}, {"r²SCAN_wavenumber_cm⁻¹": 527, "degeneracy": 1, "lies": "1% above the host's phonon bands", "motion": "It's mostly a motion of other atoms, with under a tenth of its kinetic energy on N#1.", "shares_of_its_kinetic_energy": {"Si#3": 0.27, "Si#4": 0.19, "Si#2": 0.09}, "moves_for_a_longest_of_1": {"N#1": "-0.01 0.03 0.36", "Si#2": "-0.09 -0.14 0.56", "Si#3": "-0.60 0.58 -0.56", "Si#4": "0.48 -0.53 -0.44"}, "changes_of_bonds_with_those_moves": {"N#1–Si#2": 0.2, "N#1–Si#3": 1.05, "N#1–Si#4": 0.96}, "note": "In a cell of 64 sites with one k-point it changed its shape, or by over 6%, so its value is less sure, and the methods aren't compared on it."}], "light_atoms_in_r²SCAN": [{"atom": "N#1", "neighbours_Å": {"Si#2": 1.726, "Si#3": 1.758, "Si#4": 1.775}, "principal_axes": [{"axis": "0.60 -0.60 0.54", "force_constant_eV/Å²": 32.1, "own_wavenumber_cm⁻¹": 790, "quartiles_cm⁻¹": [890, 890, 890]}, {"axis": "-0.38 0.38 0.84", "force_constant_eV/Å²": 23.8, "own_wavenumber_cm⁻¹": 681, "quartiles_cm⁻¹": [480, 780, 780]}, {"axis": "0.71 0.71 0.00", "force_constant_eV/Å²": 3.73, "own_wavenumber_cm⁻¹": 269, "quartiles_cm⁻¹": [220, 270, 310]}]}], "bonds_by_method_with_64_sites_and_one_k_point_Å": {"mean from N#1 to Si#2, Si#3 and Si#4": {"r²SCAN": 1.751, "HSE06": 1.748, "PBEsol": 1.757, "RPBE": 1.762}}, "host_crystal": {"primitive_cell_Å": ["0.0000 2.7221 -2.7221", "-2.7221 -2.7221 0.0000", "0.0000 2.7221 2.7221"], "supercell_matrices": {"216 sites": [[-3, -6, -3], [-3, 0, 3], [-3, 0, -3]], "64 sites": [[-2, -4, -2], [-2, 0, 2], [-2, 0, -2]]}}, "run_times": ["r²SCAN relaxation, force constants and local modes, in VASP, in the main cell (217 atoms): 8,124 s on 32 vCPUs (AMD EPYC).", "r²SCAN relaxation and displacements, in VASP, in the small cell (65 atoms): 1,034 s on 16 vCPUs (AMD EPYC).", "HSE06 relaxation and displacements, in VASP, in the small cell (65 atoms): 1,344 s on 32 vCPUs (AMD EPYC).", "PBEsol relaxation and displacements, in VASP, in the small cell (65 atoms): 517 s on 16 vCPUs (AMD EPYC).", "RPBE relaxation and displacements, in VASP, in the small cell (65 atoms): 525 s on 16 vCPUs (AMD EPYC).", "r²SCAN single point at another spin, in VASP, in the small cell (65 atoms): 262 s on 16 vCPUs (AMD EPYC)."]}